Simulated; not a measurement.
{"step": "CF* → C* + F*", "face": "Pt(111)", "method": "r²SCAN+rVV10 single points in two plane-wave PAW programs, our DFT code and VASP 6.6.1 (at 600 eV, mostly on its GW or hard potentials, with real-space projectors and from a rough start in RPBE), on a saddle and the minima on its two sides, as rev-vdW-DF2 made them from a learned potential's path. They share the slab of 76 atoms, the k-mesh and the smearing. Both values are without spin, so that they can be compared. rev-vdW-DF2 found no moment at the saddle, though r²SCAN may have a lower, magnetic state. The minima needn't be the lowest states of the reactants and products, and a star marks what is adsorbed. This tests the programs, and says nothing of the functional's own error.", "bonded": {"before": "C to 3 Pt", "top": "C to 3 Pt; F to 1 Pt", "after": "C to 3 Pt; F to 1 Pt"}, "top_above_the_minimum_before_it_eV": {"our DFT code": 1.773, "VASP": 1.776, "difference": "0.003 eV, 0.2% of their mean size"}, "top_above_the_minimum_after_it_eV": {"our DFT code": 0.429, "VASP": 0.426, "difference": "0.003 eV, 0.7% of their mean size"}, "run_times": ["r²SCAN+rVV10 single point on a slab in our DFT code, with a search for lower electronic states, 3 runs (78 atoms): 216 to 282 s each on 16 vCPUs (AMD EPYC)."]}